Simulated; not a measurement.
{"formula": "SrPtAuSn2", "space_group": "P4/nmm", "property": "surface energy and work function", "of": {"face": "(1 0 1)", "termination": "half a plane of Sr, with AuSn at 1.10 Å beneath it as cut"}, "method": {"name": "r²SCAN on a slab", "program": "dft"}, "notes": ["The cut leaves half of one plane on each side, and a face that ends in a whole plane can have very different values.", "The cut breaks 10.8 Sr–Au (3.55 Å), 10.8 Sr–Sn (3.54 to 3.61 Å), 7.2 Sr–Pt (3.64 Å), 3.6 Au–Au (3.34 Å), 3.6 Au–Sn (2.78 Å) and 3.6 Pt–Sn (2.69 Å) bonds per nm², for the two new faces together.", "The slab is bare and stoichiometric. A learned potential (PET-OMat) chose its cut and starting positions, from which r²SCAN relaxed it.", "The values leave out spin–orbit coupling."], "caution": "Some of these results are doubtful; see the notes after them.", "values": {"surface_energy_J_per_m2": null, "work_function_eV": null}, "structure": {"origin_choice": 2, "cell": {"a": 4.723, "c": 10.766}, "sites": [["Sr", "2c", 0.25, 0.25, 0.2459], ["Pt", "2c", 0.25, 0.25, 0.6194], ["Au", "2a", 0.75, 0.25, 0], ["Sn", "2b", 0.75, 0.25, 0.5], ["Sn", "2c", 0.25, 0.25, 0.8633]], "relaxed_in": "r²SCAN", "starting_structure": "a guess, made by putting other elements into another crystal's structure, and relaxing or resizing it with learned potentials", "slab": {"atoms": 30, "thickness_A": 13.0, "surface_cell": {"a": 4.72, "b": 11.76, "gamma": 90.0}}}, "ground_state": {"method": "r²SCAN", "program": "dft", "energy_above_hull_meV_per_atom": 0, "magnetic_order": "none"}, "notes_on_the_results": {"notes": ["More than 3.5 Å below the face, neighbouring atoms move 0.6 Å against each other as the slab relaxes, so it may no longer be a piece of this crystal. So its figures are unreliable, and none is given as a value."], "on_the_method": {"known_error": "None applies, since it gives no value."}}, "run_times": {"this_property": ["The learned potential PET-OMat, first guess at the structure, which DFT may not use (10 atoms): 10 s on 4 vCPUs (AMD EPYC).", "The learned potential PET-OMat, screening and relaxations of candidate slabs, 4 runs (at most 112 atoms): from 28 s (1 face) to 4.9 min (13 faces) on 16 vCPUs, summing to 7.5 min.", "r²SCAN relaxation in a fixed cell, 6 runs (cell with vacuum): from 14 s (10 atoms, 64 k-points, 5 steps) to 2.5 min (30 atoms, 32 k-points, 9 steps) on 16 vCPUs, summing to 8.4 min.", "r²SCAN single point, 10 runs: from 23 s (10 atoms, 1,008 k-points) to 4.0 min (60 atoms, 30 k-points, cell with vacuum) on 16 vCPUs, summing to 11 min.", "r²SCAN single point (10 atoms, 144 k-points, cell with vacuum): 82 s on 4 vCPUs (Intel Xeon).", "Together these used 7.3 vCPU-hours.", "These runs were for 6 cuts of its faces together."]}}